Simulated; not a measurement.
{"property": "how strain changes a point defect's energies", "host": "bixbyite In2O3", "formula": "In2O3", "defect": "Sn on a site of In paired with an interstitial O", "symbol": "Sn_In–O_i", "method": "Plane-wave PAW DFT, in a supercell of 160 sites with one k-point away from Γ, Gaussian smearing of 0.01 eV and no symmetry, at 0 K and without vibrations, dispersion or spin–orbit coupling. Each charge starts from its own lowest site, structure and spin, which a search of many sites, rebonded shapes and random moves had found in r²SCAN and HSE06, without strain and with an older build. HSE06 relaxed the atoms to 0.005 eV/Å without strain, and to 0.01 at each strain of the series. DD-r²SCAN and r²SCAN each moved the atoms again, without strain. Each method has its own lattice and elastic constants, and its cutoff's middle is 510 eV in HSE06, 570 eV in DD-r²SCAN and 570 eV in r²SCAN. DD-r²SCAN is a dielectric-dependent global hybrid on r²SCAN, whose 23.2% of exact exchange is the inverse of r²SCAN's optical permittivity. Each relaxed cell was searched for lower electronic states, with an open shell's net spin held. A strained one starts from the unstrained structure and magnetic order, so another form may come lower under strain. Dipoles come from the stress less the perfect supercell's, averaged over the defect's own symmetry. Charged formation energies have Kumagai and Oba's correction, with r²SCAN's static permittivity and its slope in the strain. Their dipoles take the band edge's own slope, in place of the program's estimated offset.", "known_error": "Against measurements, and as a share of their mean size, HSE06 missed the volumes of 12 dopants in Si, Ge, GaAs and diamond by 20% on average, the pressure shifts of 16 levels in Si, Ge, GaAs and InP by 19%, and the traceless dipoles of 6 defects in Si and diamond by 26%, with every clear sign right. Most of those levels' shifts are largely the band's own. No other host was checked, and so no oxide or nitride.", "definitions": "Strain and stress are positive in tension. The conventional cell's a lies along x and its b in the plane of x and y, and tensors are listed as xx, yy, zz, yz, xz and xy. The elastic dipole is minus the formation energy's slope in the strain, with the atoms' chemical potentials fixed. The relaxation volume is that energy's slope in the pressure, where 1 Å³ is 6.24 meV/GPa. It's the crystal's change of volume at a fixed number of sites. An atom's listed neighbours are only its nearest, and may leave out bonds that are over about a tenth longer. A charged defect's values depend on where its electrons go, and have the Fermi level tied to the valence band's top unless they name the conduction band. Where a strain splits either edge, dipoles and slopes take its mean, while the series takes the highest valence state and the lowest conduction one. Under biaxial strain the crystal is a film on the named plane with a free face, and under uniaxial stress a bar along the named direction with free sides, both by linear elasticity. Slopes are for the printed orientation under each equivalent plane or direction. The series takes at each sign the one that lowers the energy most, as if the defect could turn. Each charge is oriented and turned by itself, so the difference of two charges' printed slopes needn't be a level's. The values hold only for the printed form and its copies under the host's symmetry. Any form on an unlike site or along an unlike bond wasn't strained, though it can lie close in energy and have slopes of the other sign.", "notes": ["At the charge +2: In the search this pair lay above its separated parts at every Fermi level, so it isn't bound, and would last only while they can't move.", "All the methods share a supercell and k-point that needn't have the host's symmetry. Where an unpaired electron has nearly equal orbitals to choose from, that can pick one or turn the dipole."], "host_crystal": {"space_group": "Ia-3", "a_b_c_Å": {"HSE06": [10.139, 10.139, 10.139], "DD-r²SCAN": [10.079, 10.079, 10.079], "r²SCAN": [10.157, 10.157, 10.157]}, "volume_per_atom_Å3": {"HSE06": 13.03, "DD-r²SCAN": 12.8, "r²SCAN": 13.1}, "bulk_modulus_GPa": {"HSE06": 171, "DD-r²SCAN": 186, "r²SCAN": 169}, "elastic_constants_in_HSE06_GPa": {"C11": 260, "C12": 127, "C44": 67}, "band_gap_eV": {"HSE06": 2.64, "DD-r²SCAN": 3.67, "r²SCAN": 1.67}, "gap_under_pressure_meV_per_GPa": {"HSE06": 37.1, "DD-r²SCAN": 35.6, "r²SCAN": 33.7}, "dipole_to_add_per_unit_charge_for_the_conduction_band_in_HSE06_eV": [6.3, 6.3, 6.3, 0.0, 0.0, 0.0]}, "states": [{"charge": 2, "net_spin_μB": 1, "structure_in_HSE06": {"point_group_within_0.04_Å": "1", "in_words": "One Sn has 6 O at 2.00 to 2.12 Å, and lies 0.32 Å from a site of In, which in the perfect crystal has 6 neighbours at a mean 2.19 Å. One O lies between the sites, with 1 O at 1.30 Å and 1 Sn at 2.12 Å. The host's other largest moves are O by 0.52 Å and In by 0.32 Å. The largest moments, in μB, are 0.49 on O and 0.40 on O.", "nearest_atoms_Å": ["O 0.05 0.75 -0.74", "Sn -0.05 -0.75 0.74", "O -0.98 1.54 -0.89", "O -0.88 -2.16 1.90", "O 1.37 -1.68 -0.34", "O 1.37 0.46 1.54", "O -1.32 0.54 1.81", "O -1.31 -1.54 -0.76", "In 0.35 2.14 -2.61"]}, "Bader_charges_and_volumes_in_HSE06": "Sn +2.55 e and 10.3 Å³; O -0.39 e and 10.2 Å³; the perfect host's In +1.97 e and 12.1 Å³; the perfect host's O -1.32 e and 13.6 Å³", "elastic_dipole_eV": {"HSE06": [9.0, 9.7, 12.2, -4.4, -1.8, -0.2], "DD-r²SCAN": [9.1, 9.9, 12.4, -4.5, -1.8, -0.2], "r²SCAN": [8.6, 8.1, 11.6, -3.9, -1.4, -0.7]}, "relaxation_volume_Å3": {"HSE06": 9.7, "DD-r²SCAN": 9.0, "r²SCAN": 8.9}, "relaxation_volume_with_the_Fermi_level_at_the_conduction_band_Å3": {"HSE06": 21.5, "DD-r²SCAN": 20.4, "r²SCAN": 19.7}, "slopes_of_the_formation_energy": {"meV_per_%_of_biaxial_strain": {"(0 0 1)": {"HSE06": -67, "DD-r²SCAN": -65, "r²SCAN": -51}, "(0 1 0)": {"HSE06": -118, "DD-r²SCAN": -115, "r²SCAN": -121}, "(1 0 0)": {"HSE06": -132, "DD-r²SCAN": -131, "r²SCAN": -111}}, "meV_per_%_of_strain_under_uniaxial_stress": {"[1 1 0]": {"HSE06": -21, "DD-r²SCAN": -19, "r²SCAN": -8}, "[1 -1 0]": {"HSE06": -25, "DD-r²SCAN": -25, "r²SCAN": -27}, "[1 0 -1]": {"HSE06": -63, "DD-r²SCAN": -63, "r²SCAN": -60}, "[1 0 1]": {"HSE06": -16, "DD-r²SCAN": -16, "r²SCAN": -23}, "[0 1 -1]": {"HSE06": -102, "DD-r²SCAN": -104, "r²SCAN": -89}, "[0 1 1]": {"HSE06": 13, "DD-r²SCAN": 14, "r²SCAN": 14}}}}, {"charge": 1, "net_spin_μB": 0, "structure_in_HSE06": {"point_group_within_0.1_Å": "1", "in_words": "One Sn has 6 O at 2.02 to 2.14 Å, and lies 0.23 Å from a site of In, which in the perfect crystal has 6 neighbours at a mean 2.19 Å. One O lies between the sites, with 1 O at 1.45 Å, 1 Sn at 2.02 Å and 1 In at 2.22 Å. The host's other largest moves are O by 0.48 Å.", "nearest_atoms_Å": ["O 0.07 0.70 -0.72", "Sn -0.07 -0.70 0.72", "O -1.19 1.39 -0.94", "O 1.37 -1.71 -0.29", "O -0.86 -2.13 1.93", "O 1.38 0.44 1.63", "O -1.33 0.56 1.87", "O -1.35 -1.62 -0.72", "In 0.29 2.08 -2.45"]}, "Bader_charges_and_volumes_in_HSE06": "Sn +2.57 e and 10.2 Å³; O -0.72 e and 11.0 Å³", "elastic_dipole_eV": {"HSE06": [5.9, 6.8, 8.5, -3.7, -1.3, -0.9], "DD-r²SCAN": [5.8, 7.0, 8.7, -3.9, -1.3, -1.0], "r²SCAN": [5.7, 6.9, 8.6, -3.6, -1.3, -0.8]}, "relaxation_volume_Å3": {"HSE06": 6.6, "DD-r²SCAN": 6.2, "r²SCAN": 6.7}, "relaxation_volume_with_the_Fermi_level_at_the_conduction_band_Å3": {"HSE06": 12.5, "DD-r²SCAN": 11.9, "r²SCAN": 12.1}, "slopes_of_the_formation_energy": {"meV_per_%_of_biaxial_strain": {"(0 0 1)": {"HSE06": -43, "DD-r²SCAN": -39, "r²SCAN": -39}, "(0 1 0)": {"HSE06": -78, "DD-r²SCAN": -74, "r²SCAN": -75}, "(1 0 0)": {"HSE06": -96, "DD-r²SCAN": -99, "r²SCAN": -98}}, "meV_per_%_of_strain_under_uniaxial_stress": {"[1 1 0]": {"HSE06": -2, "DD-r²SCAN": 0, "r²SCAN": -3}, "[1 -1 0]": {"HSE06": -27, "DD-r²SCAN": -27, "r²SCAN": -24}, "[1 0 -1]": {"HSE06": -43, "DD-r²SCAN": -43, "r²SCAN": -42}, "[1 0 1]": {"HSE06": -9, "DD-r²SCAN": -8, "r²SCAN": -9}, "[0 1 -1]": {"HSE06": -81, "DD-r²SCAN": -86, "r²SCAN": -81}, "[0 1 1]": {"HSE06": 16, "DD-r²SCAN": 17, "r²SCAN": 14}}}}, {"charge": -1, "net_spin_μB": 0, "structure_in_HSE06": {"point_group_within_0.1_Å": "1", "in_words": "One Sn has 7 O at 2.05 to 2.31 Å, and lies 0.20 Å from a site of In, which in the perfect crystal has 6 neighbours at a mean 2.19 Å. One O lies between the sites, with 1 Sn at 2.05 Å and 3 In at 2.15 to 2.30 Å. The host's other largest moves are O by 0.42 Å.", "nearest_atoms_Å": ["Sn 0.64 0.65 0.46", "O -0.65 -0.65 -0.46", "O 0.08 -0.64 1.96", "O 1.92 -0.72 -0.45", "O -0.59 1.93 1.64", "In -1.69 -2.04 0.81", "In -2.02 0.30 -1.85", "O 2.09 1.93 -0.60", "O -0.56 1.75 -1.11", "In 0.63 -1.99 -1.82", "O 2.09 1.48 2.06"]}, "Bader_charges_and_volumes_in_HSE06": "Sn +2.57 e and 10.1 Å³; O -1.31 e and 11.4 Å³", "elastic_dipole_eV": {"HSE06": [6.2, 6.4, 5.8, -2.3, 3.0, 1.5], "DD-r²SCAN": [6.3, 6.5, 5.9, -2.4, 3.0, 1.6], "r²SCAN": [5.8, 6.1, 5.5, -2.2, 2.6, 1.4]}, "relaxation_volume_Å3": {"HSE06": 5.7, "DD-r²SCAN": 5.4, "r²SCAN": 5.5}, "relaxation_volume_with_the_Fermi_level_at_the_conduction_band_Å3": {"HSE06": -0.2, "DD-r²SCAN": -0.3, "r²SCAN": 0.1}, "slopes_of_the_formation_energy": {"meV_per_%_of_biaxial_strain": {"(0 0 1)": {"HSE06": -69, "DD-r²SCAN": -68, "r²SCAN": -64}, "(0 1 0)": {"HSE06": -58, "DD-r²SCAN": -56, "r²SCAN": -53}, "(1 0 0)": {"HSE06": -62, "DD-r²SCAN": -61, "r²SCAN": -58}}, "meV_per_%_of_strain_under_uniaxial_stress": {"[1 1 0]": {"HSE06": -43, "DD-r²SCAN": -44, "r²SCAN": -40}, "[1 -1 0]": {"HSE06": -3, "DD-r²SCAN": -2, "r²SCAN": -4}, "[1 0 -1]": {"HSE06": 20, "DD-r²SCAN": 20, "r²SCAN": 17}, "[1 0 1]": {"HSE06": -59, "DD-r²SCAN": -59, "r²SCAN": -53}, "[0 1 -1]": {"HSE06": -51, "DD-r²SCAN": -53, "r²SCAN": -49}, "[0 1 1]": {"HSE06": 9, "DD-r²SCAN": 11, "r²SCAN": 10}}}}], "levels": [{"transition": "(+2/+1)", "notes": ["In r²SCAN it lies outside the gap."], "above_the_valence_band_eV": {"HSE06": 0.41, "DD-r²SCAN": 0.78, "r²SCAN": -0.23}, "growth_of_its_distance_from_the_valence_band_meV_per_GPa": {"HSE06": -19, "DD-r²SCAN": -18, "r²SCAN": -14}, "growth_of_its_distance_from_the_conduction_band_meV_per_GPa": {"HSE06": 56, "DD-r²SCAN": 53, "r²SCAN": 48}}, {"transition": "(+1/-1)", "above_the_valence_band_eV": {"HSE06": 2.07, "DD-r²SCAN": 2.49, "r²SCAN": 1.24}, "growth_of_its_distance_from_the_valence_band_meV_per_GPa": {"HSE06": -3, "DD-r²SCAN": -3, "r²SCAN": -4}, "growth_of_its_distance_from_the_conduction_band_meV_per_GPa": {"HSE06": 40, "DD-r²SCAN": 38, "r²SCAN": 37}}], "agreement_of_the_methods": "Each of the defect's volumes and slopes has 3 methods. Of the 33 that aren't close to zero, they agree on every sign, and their range is a median 8% of the largest size. They agree on the order of the charges' volumes.", "series_in_HSE06": {"hydrostatic_pressure": {"volume_change_%": [-1.5, 0.0, 1.5], "pressure_GPa": [2.66, 0.0, -2.47], "band_gap_eV": [2.734, 2.637, 2.543], "charge_+2": {"change_in_formation_energy_meV": [156, 0, -153], "the_same_at_the_conduction_band_meV": [349, 0, -342], "mean_distance_from_Sn_to_its_6_nearest_O_Å": [2.057, 2.065, 2.072], "mean_distance_from_O_to_its_1_nearest_O_Å": [1.304, 1.304, 1.304]}, "charge_+1": {"change_in_formation_energy_meV": [108, 0, -104], "the_same_at_the_conduction_band_meV": [204, 0, -198], "mean_distance_from_Sn_to_its_6_nearest_O_Å": [2.056, 2.064, 2.071], "mean_distance_from_O_to_its_1_nearest_O_Å": [1.444, 1.445, 1.446]}, "charge_-1": {"change_in_formation_energy_meV": [93, 0, -91], "mean_distance_from_Sn_to_its_6_nearest_O_Å": [2.122, 2.13, 2.136], "mean_distance_from_O_to_its_1_nearest_Sn_Å": [2.043, 2.048, 2.052]}, "(+2/+1)_above_the_valence_band_eV": [0.365, 0.413, 0.462], "(+1/-1)_above_the_valence_band_eV": [2.06, 2.068, 2.074]}, "biaxial_strain_on_(0 0 1)_unless_another_is_named": {"strain_%": [-2.0, -1.0, 0.0, 1.0, 2.0], "stress_GPa": [-5.54, -2.7, 0.0, 2.56, 4.99], "volume_change_per_unit_strain": 1.02, "band_gap_eV": [2.72, 2.685, 2.637, 2.558, 2.467], "rise_of_the_valence_top_beyond_its_mean_slope_meV": [38, 15, 0, 13, 33], "charge_+2": {"plane": ["(0 0 1)", "(0 0 1)", null, "(1 0 0)", "(1 0 0)"], "change_in_formation_energy_meV": [204, 97, 0, -108, -204], "the_same_at_the_conduction_band_meV": [369, 192, 0, -267, -545], "mean_distance_from_Sn_to_its_6_nearest_O_Å": [2.056, 2.06, 2.065, 2.07, 2.075], "mean_distance_from_O_to_its_1_nearest_O_Å": [1.306, 1.305, 1.304, 1.304, 1.305]}, "charge_+1": {"plane": ["(0 0 1)", "(0 0 1)", null, "(1 0 0)", "(1 0 0)"], "change_in_formation_energy_meV": [126, 59, 0, -82, -155], "the_same_at_the_conduction_band_meV": [209, 106, 0, -162, -325], "mean_distance_from_Sn_to_its_6_nearest_O_Å": [2.054, 2.059, 2.064, 2.069, 2.075], "mean_distance_from_O_to_its_1_nearest_O_Å": [1.447, 1.446, 1.445, 1.448, 1.45]}, "charge_-1": {"plane": ["(0 1 0)", "(0 1 0)", null, "(0 0 1)", "(0 0 1)"], "change_in_formation_energy_meV": [115, 52, 0, -74, -142], "mean_distance_from_Sn_to_its_6_nearest_O_Å": [2.118, 2.124, 2.13, 2.132, 2.131], "mean_distance_from_O_to_its_1_nearest_Sn_Å": [2.044, 2.046, 2.048, 2.055, 2.059]}, "(+2/+1)_above_the_valence_band_eV": [0.335, 0.375, 0.413, 0.439, 0.463], "(+1/-1)_above_the_valence_band_eV": [2.062, 2.064, 2.068, 2.072, 2.074]}, "uniaxial_stress_along_[1 1 0]_unless_another_is_named": {"strain_%": [-1.0, 0.0, 1.0], "stress_GPa": [-1.81, 0.0, 1.74], "volume_change_per_unit_strain": 0.35, "band_gap_eV": [2.654, 2.637, 2.612], "rise_of_the_valence_top_beyond_its_mean_slope_meV": [5, 0, 3], "charge_+2": {"direction": ["[0 1 1]", null, "[0 1 -1]"], "change_in_formation_energy_meV": [-3, 0, -95], "the_same_at_the_conduction_band_meV": [30, 0, -146], "mean_distance_from_Sn_to_its_6_nearest_O_Å": [2.062, 2.065, 2.065], "mean_distance_from_O_to_its_1_nearest_O_Å": [1.304, 1.304, 1.304]}, "charge_+1": {"direction": ["[0 1 1]", null, "[0 1 -1]"], "change_in_formation_energy_meV": [-10, 0, -77], "the_same_at_the_conduction_band_meV": [6, 0, -102], "mean_distance_from_Sn_to_its_6_nearest_O_Å": [2.061, 2.064, 2.065], "mean_distance_from_O_to_its_1_nearest_O_Å": [1.445, 1.445, 1.446]}, "charge_-1": {"direction": ["[1 0 -1]", null, "[1 0 1]"], "change_in_formation_energy_meV": [-26, 0, -63], "mean_distance_from_Sn_to_its_6_nearest_O_Å": [2.124, 2.13, 2.127], "mean_distance_from_O_to_its_1_nearest_Sn_Å": [2.049, 2.048, 2.048]}, "(+2/+1)_above_the_valence_band_eV": [0.406, 0.413, 0.432], "(+1/-1)_above_the_valence_band_eV": [2.06, 2.068, 2.075]}}, "run_times": ["HSE06 relaxation and search for lower states of the perfect supercell, in the DFT code (160 atoms): 33 s on one H200.", "HSE06 relaxation and search for lower states, in the DFT code, 3 runs (161 atoms): 33 to 57 s each on one H100.", "HSE06 relaxations and searches for lower states under strain of the perfect supercell, in the DFT code (160 atoms): 53 s on one H100.", "HSE06 relaxations and searches for lower states under strain of the perfect supercell, in the DFT code, 7 runs (160 atoms): 51 to 116 s each on one H200.", "HSE06 relaxations and searches for lower states under strain, in the DFT code, 3 runs (161 atoms): 213 to 348 s each on one H100.", "DD-r²SCAN relaxation and search for lower states of the perfect supercell, in the DFT code (160 atoms): 50 s on one H100.", "DD-r²SCAN relaxation and search for lower states, in the DFT code, 3 runs (161 atoms): 45 to 59 s each on one H100.", "r²SCAN relaxation and search for lower states of the perfect supercell, in the DFT code (160 atoms): 91 s on 16 vCPUs (AMD EPYC).", "r²SCAN relaxation and search for lower states, in the DFT code, 3 runs (161 atoms): 210 to 518 s each on 16 vCPUs (AMD EPYC 9755, Intel Xeon)."]}